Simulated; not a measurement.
{"formula": "La3MgAlSe7", "space_group": "P6_3", "property": "orbital make-up of the electronic states", "method": {"name": "r²SCAN+rVV10, with Löwdin's projections of the states", "program": "our DFT code", "known_error": "In our tests on 61 crystals, our DFT code and VASP agreed within 0.05 eV on a centre and 1 point on a share nine times in ten, but another choice of orbitals often changes a share by 10 to 60% of itself, and typically moves a centre by 0.1 eV, or by 0.3 for an early metal's d and 0.7 for a metal's p."}, "notes": ["Our DFT code projects the states on free atoms' orbitals, made orthogonal by Löwdin's method, and our own script averages over energy, so counts and shares are approximate.", "A shell's centre is the mean energy of the middle 80% of its filled states, over all its element's atoms, and its marks are the means around their 10% and 90% points. Its count includes its share of the bonds, so a formally empty shell has one too.", "Energies are from the valence-band top, and states are counted down to −12 eV, or −17 for La 5d, Al 3p and Se 4p. A shell may have gaps between its marks, so its centre is a mean and needn't be a level. Weight in a distant band can pull a mark far out, and the centre too.", "The shares of the highest filled and the lowest empty state are means over any states that are degenerate with them. Those within 0.3 eV can differ, since a flatter band nearby can outweigh that state.", "The rest of the states lies in shells that aren't named, such as most elements' outer s, or in no orbital, as between the atoms. Most metals' empty p shells aren't projected on, so their neighbours' counts and shares take in part of that weight.", "The d shell of La is wide enough to take in part of the neighbours' states, so its weight in the filled states can be too high.", "The f shell of La is empty in the free atom, so its count is mixed in from other states, and its weight in the filled states depends much on the projection.", "r²SCAN puts the empty f levels of La too low, so their share of the lowest empty states can be too high.", "These states are calculated without spin–orbit coupling, which would split Se 4p.", "The remaining notes are on the crystal's structure and ground state.", "The gap in r²SCAN+rVV10 is typically 20 to 30% too narrow, by our tests."], "values": {"filled_shells": {"La 5d": {"electrons_per_atom": 1.8, "centre_eV": null, "lower_mark_eV": null, "upper_mark_eV": -1.0}, "La 4f": {"electrons_per_atom": 0.2, "centre_eV": -1.32, "lower_mark_eV": -3.6, "upper_mark_eV": -0.4}, "Al 3p": {"electrons_per_atom": 1.7, "centre_eV": null, "lower_mark_eV": null, "upper_mark_eV": -1.6}, "Se 4p": {"electrons_per_atom": 4.8, "centre_eV": -1.95, "lower_mark_eV": -3.8, "upper_mark_eV": -0.6}}, "shares_within_0.3_eV_of_the_valence_band_top_percent": {"Se 4p": 90, "La 5d": 4, "La 4f": 3, "the rest": 3}, "shares_within_0.3_eV_of_the_conduction_band_bottom_percent": {"La 5d": 57, "La 4f": 27, "Se 4p": 4, "Al 3p": 1, "the rest": 10}, "shares_of_the_highest_filled_state_percent": {"Se 4p": 90, "La 5d": 5, "La 4f": 2, "the rest": 3}, "shares_of_the_lowest_empty_state_percent": {"La 5d": 63, "La 4f": 22, "Se 4p": 2, "Al 3p": 2, "the rest": 11}}, "structure": {"cell": {"a": 10.569, "c": 6.402}, "sites": [["La", "6c", 0.1482, 0.3764, 0], ["Mg", "2a", 0, 0, 0.2935], ["Al", "2b", "1/3", "2/3", 0.4159], ["Se", "2b", "1/3", "2/3", 0.7833], ["Se", "6c", 0.0945, 0.5738, 0.2728], ["Se", "6c", 0.0965, 0.2405, 0.5509]], "relaxed_in": "r²SCAN+rVV10", "starting_structure": "a guess, made by putting other elements into another crystal's structure, and relaxing or resizing it with learned potentials"}, "ground_state": {"method": "r²SCAN+rVV10", "program": "our DFT code", "energy_above_hull_meV_per_atom": 0, "magnetic_order": "none"}, "notes_on_the_results": {"notes": ["Part of La 5d lies far down, among the s bands, which pull its lower mark down to −11.1 eV, and can pull its centre too, which comes out at −3.07 eV, so neither is given as a value.", "Part of Al 3p lies far down, among the s bands, which pull its lower mark down to −12.5 eV, and can pull its centre too, which comes out at −5.82 eV, so neither is given as a value."]}, "run_times": {"this_property": ["Our DFT code, r²SCAN+rVV10 single point with density of states (24 atoms, 36 k-points, 324-point k-mesh for the density of states): 92 s on 16 vCPUs (AMD EPYC)."]}}